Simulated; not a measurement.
{"property": "energy of slip along a plane", "host": "GaAs", "host_structure": "zinc-blende", "slip": "slip by 1/2[1 1 0] on (0 0 1)", "series": ["The slip by 1/2[1 1 0] on (0 0 1) in zinc-blende crystals", "Slip in zinc-blende GaAs"], "definition": "It's the generalised stacking-fault energy: the excess over the perfect crystal, for each unit of area, as the crystal above a plane slips on that below. Its highest value is the unstable fault energy, and isn't a dislocation's Peierls barrier. On the straight path the atoms and the cell relax only along the normal. Its second half mirrors its first. No atom relaxes along the vector, and the plane keeps its smallest cell, so a lower route may exist. Where the plane has unlike gaps between its layers of atoms, the curve is for one of them, which the structure shows.", "method": "r²SCAN, with plane waves and PAW, in a leaning periodic cell of 16 atoms with no vacuum, and one slip plane in its 23 Å. The learned potential PET-MAD mapped 165 shifts, up to 1.4 Å to either side of the straight path. It found no route over 4% lower, and r²SCAN's top fell by under 2% when it was shaken and freed sideways. The plane waves faded out smoothly about a cutoff of 390 eV, with Gaussian smearing of 0.05 eV, and energies are taken to zero width. It was relaxed on 7×7×1 (generalised) k-points, and its energy is on 12×12×1. The DFT code's search for lower electronic states ran on each final structure, and included magnetic ones. HSE06, PBEsol and LDA repeated the highest points as single points on r²SCAN's structures, at 300, 300 and 300 eV. The structures were scaled by 0.999 for PBEsol and 0.989 for LDA, which brings the pure host to that functional's own volume. HSE06 took the coarser mesh, and its energies add r²SCAN's change from that to the finer one. There is no spin–orbit coupling, and no vibration or temperature. Neighbours are listed out to 2.99 Å, or to 1.22 times the nearest one's distance if that is more.", "known_errors": "The energy of slip hasn't been checked against measurements. Cells half as long again moved six curves' tops by 0.3% on average. A search on a wider grid, with about four times the points, found no lower unbroken path for any of 20 curves drawn at random.", "geometry_r2SCAN": {"vector_in_the_printed_cells_ang": [0.0, 4.008, 0.0], "its_length_ang": 4.008, "gap_between_the_atomic_planes_ang": 1.417}, "straight_path": {"highest_energy_mJ_per_m2": {"r2SCAN": 2273, "HSE06": 2308, "PBEsol": 1902, "LDA": 1985}, "agreement": "The methods agree on the sign. They span 406, or 19% of their mean size.", "its_share_of_the_vector": 0.5, "steepest_slope_r2SCAN_GPa": 20.31, "curve_r2SCAN": {"share_of_the_vector": [0.071, 0.143, 0.214, 0.286, 0.357, 0.429, 0.5], "energy_mJ_per_m2": [67.9, 274, 620, 1100, 1670, 2113, 2273], "restoring_stress_GPa": [4.76, 9.63, 14.53, 18.77, 19.92, 10.91, 0.0], "expansion_along_the_normal_ang": [0.0, 0.0, 0.01, 0.04, 0.09, 0.27, 0.33], "gap_on_the_mesh_eV": [1.41, 1.15, 0.85, 0.5, 0.0, 0.0, 0.0], "shortest_distance_across_the_plane_ang": ["As–Ga 2.46", "As–Ga 2.49", "As–Ga 2.54", "As–Ga 2.62", "As–Ga 2.73", "As–Ga 2.95", "As–Ga 3.14"]}, "at_the_highest_point_r2SCAN": {"on_the_coarser_mesh_mJ_per_m2": 2250, "nearest_inequivalent_atoms": [{"element": "As", "height_ang": -3.66, "neighbours_ang": "2 Ga at 2.453, 2 Ga at 2.470", "bader_charge_e": -0.74}, {"element": "Ga", "height_ang": -2.22, "neighbours_ang": "2 As at 2.470, 2 As at 2.525", "bader_charge_e": 0.72}, {"element": "As", "height_ang": -0.68, "neighbours_ang": "2 Ga at 2.525", "bader_charge_e": -0.65}, {"element": "Ga", "height_ang": 0.68, "neighbours_ang": "2 As at 2.573", "bader_charge_e": 0.6}, {"element": "As", "height_ang": 2.29, "neighbours_ang": "2 Ga at 2.470, 2 Ga at 2.573", "bader_charge_e": -0.67}, {"element": "Ga", "height_ang": 3.74, "neighbours_ang": "2 As at 2.459, 2 As at 2.470", "bader_charge_e": 0.72}], "cell_ang": [[4.008, 0.0, 0.0], [0.0, 4.008, 0.0], [0.0, -2.004, 22.999]], "atoms_ang": ["Ga 2.004 2.004 0.551", "As 2.004 0.000 1.968", "Ga 0.000 0.000 3.387", "As 0.000 2.004 4.803", "Ga 2.004 2.004 6.226", "As 2.004 0.000 7.640", "Ga 0.000 0.000 9.084", "As 0.000 2.004 10.621", "Ga 2.004 0.000 11.979", "As 2.004 2.004 13.594", "Ga 0.000 2.004 15.037", "As 0.000 0.000 16.463", "Ga 2.004 0.000 17.878", "As 2.004 2.004 19.299", "Ga 0.000 2.004 20.715", "As 0.000 0.000 22.133"]}}, "perfect_crystal_r2SCAN": {"space_group": "F-43m (216)", "unstrained_cell_to_which_the_indices_refer": {"a_ang": 5.668, "b_ang": 5.668, "c_ang": 5.668, "alpha": 90.0, "beta": 90.0, "gamma": 90.0}, "bulk_modulus_at_fixed_shape_and_sites_GPa": 72, "unstrained_gap_eV": 0.96, "atoms": [{"element": "Ga", "neighbours_ang": "4 As at 2.454", "bader_charge_e": 0.77}, {"element": "As", "neighbours_ang": "4 Ga at 2.454", "bader_charge_e": -0.77}]}, "run_times": ["r²SCAN relaxation of the perfect crystal, in the DFT code (2 atoms): 9 s on 8 vCPUs (AMD EPYC).", "a search of paths of slip on the learned potential PET-MAD (10 atoms): 31 s on 16 vCPUs (AMD EPYC).", "r²SCAN single points of the perfect crystal, in the DFT code (16 atoms): 23 s on 8 vCPUs (AMD EPYC).", "r²SCAN relaxations and single points along a slip, in the DFT code, 2 runs (16 atoms): 96 to 307 s each on 16 vCPUs (AMD EPYC).", "HSE06 single points on r²SCAN's structures, in the DFT code (16 atoms): 22 s on one H100.", "PBEsol search for the perfect crystal's volume, in the DFT code (2 atoms): 3 s on 8 vCPUs (AMD EPYC).", "PBEsol single points on r²SCAN's structures, in the DFT code (16 atoms): 41 s on 16 vCPUs (AMD EPYC).", "LDA search for the perfect crystal's volume, in the DFT code (2 atoms): 4 s on 8 vCPUs (AMD EPYC).", "LDA single points on r²SCAN's structures, in the DFT code (16 atoms): 35 s on 16 vCPUs (AMD EPYC)."]}